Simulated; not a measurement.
{"material": "P-3m1 TiSe₂(0001) on R3m Sb₂TeSe₂(0001)", "family": "metals on semiconductors and insulators", "design": {"substrate": "Sb2TeSe2", "film": "TiSe2", "fit": 1}, "method": "One abrupt interface between two stoichiometric slabs in vacuum, at 0 K, with the film strained to the substrate. Indices are on the axes of each space group's standard setting. Each crystal was relaxed beforehand in r²SCAN+rVV10 in VASP. The learned potential PET-MAD ranked its faces and endings, and with D3 chose the arrangement, and but for magnetic metals and some other magnets set the film's thinning and inner displacements and each slab's far face, which DFT holds as they are. r²SCAN+rVV10 in our DFT code (PAW, 480 eV, dipole correction) relaxed up to 6 Å on each side of the interface, and the same atoms of each slab alone, for up to three pairs of endings. The values are those of the pair with the highest work of separation less the cost of its two cuts, which is the potential's less what the bare slabs gain in DFT. Band edges are those of the unstrained bulk crystals in HSE06, plus any spin–orbit shift, lined up by the atoms' potentials in each slab's middle, and followed to the interface along any field there. The spin–orbit shifts of Sb₂TeSe₂ are HSE06's own, on that build. They're how far the whole zone's edges move, against the mean potential, when the coupling is turned on.", "check_against_measurements": {"summary": "The barriers were compared with published measurements on 249 pairs, whatever face was measured and with a pair's two barriers related by its measured gap, and were 0.45 eV off for electrons and 0.53 for holes (root mean square), with the largest misses on wide gaps. Their differences between two substrates under one metal beat predicting none, though for electrons only narrowly without the gaps of over 5 eV, but those between two metals on one substrate didn't: they were 0.44 eV off against 0.38, though 70% of those measured at 0.2 eV or more had the right sign. The works were compared with those of 62 pairs, mostly from liquid drops on ceramics or glass and then raised by 28% (the median by which the solid metals' calculated surface energies exceed their liquids' measured surface tensions), and were 0.76 J/m² too high on average, most of all on nitrides, SiC and diamond, and their differences were worse than predicting none (1.04 against 0.54 J/m²). The dipole is unchecked. Where two metals' barriers were calculated to differ by 0.65 eV or more, the measured difference was typically a third of that, so a ranking of metals is the calculation's, and may not hold in real contacts. The 25 electron barriers that were calculated at 0.6 eV or less, with 1.5 eV or more for holes, were 0.5 eV too low on average. About a fifth of the library was added after this comparison: most of its magnets, ordered alloys and semimetals, every crystal of over 24 atoms, and those with Pr, Nd or a noble gas. Eleven electron barriers with those metals, seven of them Cr's, were then 0.77 eV off, or 0.43 without Cr on BN, which was 2.2 eV too low. Three more were stopped unfinished.", "properties": {"electron barrier": {"bar": "missed, with an error in a change of substrate of 0.63 eV, against a bar of 0.40 and 1.31 for predicting no change", "least_change_taken_as_resolved": "0.65 eV"}, "hole barrier": {"bar": "missed, with an error in a change of substrate of 0.80 eV, against a bar of 0.40 and 1.71 for predicting no change", "least_change_taken_as_resolved": "0.8 eV"}}, "failed": {"a barrier's change between two metals on one substrate": "an error of 0.44 eV, against a bar of 0.40 and 0.38 for predicting no change", "work of separation": "an error in a change of 1.04 J/m², against a bar of 0.45 and 0.54 for predicting no change"}}, "known_limit": "Against measurements of liquid metals on crystals with a gap, this method's works of separation did worse than predicting no change. They are those of ideal, clean faces, and can be many times the measured ones, above all on diamond, SiC and nitrides. Our DFT code often warns that a k-mesh, which is shifted off Γ, lacks the crystal's symmetry. For 107 bulk crystals with that warning, the HSE06 gaps were within 0.1 eV of VASP's. Its effect on the slabs is untested.", "warnings": ["Nothing tests how far the two crystals would react in time, or whether this interface could be grown. Other faces, endings or oxygen contents can give very different values."], "caution": "Some of these results are doubtful; see the notes after them.", "substrate": {"formula": "Sb2TeSe2", "space_group": "R3m", "lattice_lengths_A": [4.113, 4.113, 29.757], "face": "(0001)", "cells_in_the_ending": 1, "outer_planes_before_relaxing": "Te, Sb at 1.8 Å", "on_the_relaxed_bare_face": "each element's outermost atom lies at a depth of 0.0 Å for Te, 1.8 Å for Sb and 3.6 Å for Se", "hse06_gap_eV": 0.33, "r2scan_rvv10_gap_without_spin_orbit_coupling_eV": 0.57, "spin_orbit_coupling_included": true, "bare_ionisation_energy_eV": null, "bare_electron_affinity_eV": null}, "film": {"formula": "TiSe2", "space_group": "P-3m1", "lattice_lengths_A": [3.546, 3.546, 6.074], "face": "(0001)", "cells_in_the_ending": 1, "outer_planes_before_relaxing": "Se, Ti at 1.5 Å", "on_the_relaxed_bare_face": "each element's outermost atom lies at a depth of 0.0 Å for Se and 1.5 Å for Ti", "note": "The lattice lengths are the unstrained crystal's, and the bare levels the strained film's.", "bare_work_function_eV": 5.52}, "fit": "4 cells of TiSe₂(0001) on 3 of Sb₂TeSe₂(0001), with [2-1-10] along [10-10], in 44.0 Å² and 69 atoms; the film is strained by +0.5% and +0.5% in the plane and +0.4% along its normal", "values": {"electron_barrier_eV": 0.21, "hole_barrier_eV": 0.13, "work_of_separation_J_per_m2": 0.31, "shortest_distance_across_A": 3.58, "interface_dipole_eV": null}, "standard_errors": {}, "definitions": {"electron_barrier_eV": "The substrate's conduction edge less the Fermi level.", "hole_barrier_eV": "The Fermi level less the substrate's valence edge.", "work_of_separation_J_per_m2": "The energy to part the interface into two relaxed slabs, with the film still strained.", "shortest_distance_across_A": "The shortest distance between an atom of the substrate and one of the film.", "interface_dipole_eV": "How far joining raises the film's levels against the substrate's, from where a common vacuum level puts them."}, "search": ["the learned potential PET-MAD, with D3's dispersion, relaxed 32 placings, and has a work of separation of 0.34 J/m² for this one", "Sb₂TeSe₂ ends, before relaxing and in one cell of its face, in Te, Sb at 1.8 Å", "TiSe₂ ends, before relaxing and in one cell of its face, in Se, Ti at 1.5 Å"], "other_endings": [], "bonding": "shortest distance across 3.58 Å (Se–Te, the film's atom first); contacts within 1.17 times their covalent radii and 0.7 Å of both atoms' shortest: none", "structure": {"cell_A": [[0.0, 7.125, 0.0], [-6.17, -3.562, 0.0], [0.0, 0.0, 53.76]], "symbols": "Se Sb Se Sb Te Se Sb Se Sb Te Se Sb Se Sb Te Se Sb Se Sb Te Se Sb Se Sb Te Se Sb Se Sb Te Se Sb Se Sb Te Se Sb Se Sb Te Se Sb Se Sb Te Se Ti Se Se Ti Se Se Ti Se Se Ti Se Se Ti Se Se Ti Se Se Ti Se Se Ti Se", "substrate_atoms": 45, "positions_from_the_learned_potential_A": [[-4.11, 2.37, 7.31], [-2.05, 3.56, 8.81], [-2.05, 1.19, 10.64], [-4.11, 2.37, 12.49], [-4.11, 0.0, 14.26], [-2.06, 1.19, 17.24], [-4.11, 2.37, 18.75], [-4.11, 0.0, 20.56], [-2.06, 1.19, 22.41], [-4.11, 2.37, 24.18], [-4.11, 0.0, 27.16], [-2.06, 1.19, 28.67], [-4.11, 2.37, 30.46], [-0.01, 7.12, 32.34], [-2.04, 1.19, 34.09], [-6.17, -1.19, 7.31], [-4.11, -0.0, 8.81], [-4.11, 4.75, 10.64], [-6.17, -1.19, 12.49], [-6.17, 3.56, 14.26], [-4.11, 4.75, 17.24], [-0.0, 2.37, 18.75], [-6.17, 3.56, 20.56], [-4.11, 4.75, 22.41], [-6.17, -1.19, 24.18], [-6.17, 3.56, 27.16], [-4.11, 4.75, 28.67], [-0.0, 2.38, 30.47], [-2.06, 3.56, 32.35], [-4.14, -2.37, 34.08], [-2.05, 5.94, 7.31], [-6.17, 3.56, 8.81], [-6.16, 1.19, 10.64], [-2.06, 5.94, 12.49], [-2.06, 3.56, 14.26], [-6.17, 1.19, 17.24], [-2.06, 5.94, 18.75], [-2.06, 3.56, 20.56], [-6.17, 1.19, 22.41], [-2.06, 5.94, 24.18], [-2.06, 3.56, 27.16], [-0.0, 4.75, 28.67], [-2.06, -1.19, 30.46], [-4.12, 0.0, 32.35], [-0.0, 4.75, 34.1], [-2.11, 2.73, 46.45], [-4.17, 2.72, 44.94], [-3.14, 4.51, 43.42], [-2.11, 2.73, 40.48], [-4.16, 2.72, 38.98], [-3.13, 4.5, 37.47], [-2.11, -0.84, 46.45], [-4.17, -0.85, 44.94], [-3.14, 0.95, 43.42], [-2.11, -0.83, 40.48], [-4.17, -0.85, 38.97], [-3.16, 0.94, 37.47], [-5.19, 0.94, 46.45], [-1.08, 4.5, 44.94], [-0.05, 6.29, 43.42], [-5.2, 0.95, 40.49], [-1.06, 4.49, 38.98], [-0.06, 6.31, 37.45], [-5.19, -2.62, 46.45], [-1.08, 0.93, 44.94], [-0.05, 2.73, 43.42], [-5.21, -2.61, 40.49], [-1.08, 0.93, 38.97], [-0.06, 2.72, 37.44]], "relaxed_positions_A": [[-4.11, 2.37, 7.31], [-2.05, 3.56, 8.81], [-2.05, 1.19, 10.64], [-4.11, 2.37, 12.49], [-4.11, 0.0, 14.26], [-2.06, 1.19, 17.24], [-4.11, 2.37, 18.75], [-4.11, 0.0, 20.56], [-2.06, 1.19, 22.41], [-4.11, 2.37, 24.18], [-4.11, 0.0, 27.16], [-2.06, 1.19, 28.67], [-4.11, 2.37, 30.49], [0.0, 7.13, 32.33], [-2.04, 1.18, 34.1], [-6.17, -1.19, 7.31], [-4.11, -0.0, 8.81], [-4.11, 4.75, 10.64], [-6.17, -1.19, 12.49], [-6.17, 3.56, 14.26], [-4.11, 4.75, 17.24], [0.0, 2.37, 18.75], [-6.17, 3.56, 20.56], [-4.11, 4.75, 22.41], [-6.17, -1.19, 24.18], [-6.17, 3.56, 27.16], [-4.11, 4.75, 28.67], [-0.0, 2.38, 30.49], [-2.05, 3.56, 32.34], [-4.13, -2.38, 34.1], [-2.05, 5.94, 7.31], [-6.17, 3.56, 8.81], [-6.16, 1.19, 10.64], [-2.06, 5.94, 12.49], [-2.06, 3.56, 14.26], [-6.17, 1.19, 17.24], [-2.06, 5.94, 18.75], [-2.06, 3.56, 20.56], [-6.17, 1.19, 22.41], [-2.06, 5.94, 24.18], [-2.06, 3.56, 27.16], [0.0, 4.75, 28.67], [-2.06, -1.19, 30.48], [-4.12, 0.0, 32.34], [0.0, 4.75, 34.11], [-2.11, 2.73, 46.6], [-4.17, 2.72, 45.09], [-3.14, 4.52, 43.58], [-2.11, 2.74, 40.54], [-4.16, 2.74, 39.04], [-3.13, 4.5, 37.53], [-2.11, -0.83, 46.6], [-4.17, -0.84, 45.09], [-3.14, 0.95, 43.58], [-2.11, -0.83, 40.54], [-4.18, -0.82, 39.04], [-3.16, 0.94, 37.52], [-5.2, 0.95, 46.6], [-1.09, 4.5, 45.09], [-0.05, 6.3, 43.58], [-5.19, 0.95, 40.55], [-1.08, 4.51, 39.04], [-0.06, 6.31, 37.51], [-5.2, -2.61, 46.6], [-1.09, 0.94, 45.09], [-0.05, 2.74, 43.58], [-5.2, -2.61, 40.55], [-1.08, 0.94, 39.04], [-0.06, 2.72, 37.5]], "largest_force_eV_per_A": 0.018}, "notes_on_the_results": {"warnings": ["The slab of Sb₂TeSe₂ carries a field, by which its levels are put 0.23 eV lower at the interface than in its middle. The values are less sure for that.", "In the slab of Sb₂TeSe₂, the elements' potentials have shifted from the bulk's by amounts that differ by 0.32 eV, and their mean places its edges.", "Alone, the slab of Sb₂TeSe₂ has states deep in its gap, as a face that isn't fully reconstructed does. Its bare levels, the dipole and the work may therefore be far from a real surface's, and so may the line-up where the crystals hardly bond.", "Spin–orbit coupling may close or invert Sb₂TeSe₂'s gap, so its edges may be out by a few tenths of an eV.", "TiSe₂ has few states at its Fermi level, which its faces, strain or doping can therefore move, and it's calculated without spin–orbit coupling.", "The comparison with measurements had no search of the whole zone, and took every spin–orbit shift from r²SCAN, so it doesn't test how the edges of Sb₂TeSe₂ are found here."], "why_null": "Values of bare_ionisation_energy_eV, bare_electron_affinity_eV and interface_dipole_eV that aren't known to be sound are left out."}, "run_times": ["structure search with the learned potential PET-MAD and D3 (69 atoms): 83 s on 16 vCPUs (AMD EPYC).", "r²SCAN+rVV10 potentials and edges of a bulk crystal in our DFT code (5 atoms): 6 s on 16 vCPUs (AMD EPYC).", "HSE06 band edges of a bulk crystal in our DFT code (5 atoms): 21 s on 16 vCPUs (Intel Xeon).", "r²SCAN+rVV10 relaxation of a slab in our DFT code, 3 runs (24 to 69 atoms): 73 to 400 s each on 16 vCPUs (AMD EPYC).", "r²SCAN+rVV10 single point of a slab in our DFT code (69 atoms): 185 s on 60 vCPUs (AMD EPYC).", "r²SCAN+rVV10 single point of a slab in our DFT code, 2 runs (24 to 45 atoms): 100 to 368 s each on 16 vCPUs (AMD EPYC).", "HSE06 band edges of Sb₂TeSe₂, at listed points and over the zone, in our DFT code (5 atoms): 22 s on 16 vCPUs (Intel Xeon).", "HSE06 band edges of Sb₂TeSe₂ over the zone, without and with spin–orbit coupling, each started from r²SCAN, in our DFT code (5 atoms): 251 s on 16 vCPUs (Intel Xeon)."]}